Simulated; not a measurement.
{"series": "Ordered monolayers: R = 12,12,12-trifluorododecyl; bare monoclinic WO₃(001); 1.84 molecules per nm²", "what_changes": "the head", "about": "These values are gathered from the members' own records, and the series may have further members that aren't given here. A pair of members is compared in the methods that have both. The methods disagree on it if two put it in opposite orders, each by more than any stated margin, and it's otherwise too close to tell if one is within that margin. Signs are counted likewise. A percentage is null where the mean size is within the margin. Agreement between methods doesn't show that they're right.", "quantities": [{"quantity": "the energy of the equation, per molecule, in eV", "methods_and_checks": ["Plane-wave PAW DFT in VASP 6.6.1, at 0 K with no vibrations. rev-vdW-DF2 relaxed the structures, and r²SCAN+rVV10, optB88-vdW and BEEF-vdW are single points on those. These calculations missed our marks against measured monolayers, as their changes of work function are off by 69 to 87%, mostly too negative, and their energies are unchecked. A second, harder search of 55 random layers found a packing over 0.1 eV lower for 3 of them, by up to 0.3 eV (16%). It moved their changes of work function, which depend strongly on the packing, by about 0.14 eV (12%) on average, and by up to 1.6 eV."], "members": [{"member": "R–PO(OH)₂ → RPO₃H* + H*", "note": "Protons moved as it relaxed. In each cell the molecules have given none to the face, where by the equation they give 1. The values are of the relaxed structure.", "rev-vdW-DF2": -2.88, "r²SCAN+rVV10": -3.01, "optB88-vdW": -3.41, "BEEF-vdW": -2.38}, {"member": "R–SH → RS* + H*", "note": "Protons moved as it relaxed. In each cell the molecules have given none to the face, where by the equation they give 1. The values are of the relaxed structure.", "rev-vdW-DF2": -1.84, "r²SCAN+rVV10": -1.94, "optB88-vdW": -2.33, "BEEF-vdW": -1.38}], "agreement": {"margin": 0.1, "all methods": {"on_each_member's_sign": {"agree": 2, "disagree": 0}, "on_each_pair's_order": {"agree": 1, "disagree": 0}}, "r²SCAN+rVV10 against rev-vdW-DF2": {"on_each_member's_sign": {"agree": 2, "disagree": 0}, "on_each_pair's_order": {"agree": 1, "disagree": 0}, "mean_difference": -0.115, "mean_absolute_difference_as_percent_of_the_mean_size": 4.9, "mean_absolute_difference_in_changes_between_members_as_percent_of_their_mean_size": 2.9}, "optB88-vdW against rev-vdW-DF2": {"on_each_member's_sign": {"agree": 2, "disagree": 0}, "on_each_pair's_order": {"agree": 1, "disagree": 0}, "mean_difference": -0.51, "mean_absolute_difference_as_percent_of_the_mean_size": 21.6, "mean_absolute_difference_in_changes_between_members_as_percent_of_their_mean_size": 3.8}, "BEEF-vdW against rev-vdW-DF2": {"on_each_member's_sign": {"agree": 2, "disagree": 0}, "on_each_pair's_order": {"agree": 1, "disagree": 0}, "mean_difference": 0.48, "mean_absolute_difference_as_percent_of_the_mean_size": 20.3, "mean_absolute_difference_in_changes_between_members_as_percent_of_their_mean_size": 3.8}}}, {"quantity": "the change of work function, in eV", "methods_and_checks": ["Plane-wave PAW DFT in VASP 6.6.1, at 0 K with no vibrations. rev-vdW-DF2 relaxed the structures, and r²SCAN+rVV10, optB88-vdW and BEEF-vdW are single points on those. These calculations missed our marks against measured monolayers, as their changes of work function are off by 69 to 87%, mostly too negative, and their energies are unchecked. A second, harder search of 55 random layers found a packing over 0.1 eV lower for 3 of them, by up to 0.3 eV (16%). It moved their changes of work function, which depend strongly on the packing, by about 0.14 eV (12%) on average, and by up to 1.6 eV."], "members": [{"member": "R–PO(OH)₂ → RPO₃H* + H*", "note": "Protons moved as it relaxed. In each cell the molecules have given none to the face, where by the equation they give 1. The values are of the relaxed structure.", "rev-vdW-DF2": -0.96, "r²SCAN+rVV10": -0.97, "optB88-vdW": -0.97, "BEEF-vdW": -0.97}, {"member": "R–SH → RS* + H*", "note": "Protons moved as it relaxed. In each cell the molecules have given none to the face, where by the equation they give 1. The values are of the relaxed structure.", "rev-vdW-DF2": -1.07, "r²SCAN+rVV10": -1.07, "optB88-vdW": -1.07, "BEEF-vdW": -1.05}], "agreement": {"margin": 0.3, "all methods": {"on_each_member's_sign": {"agree": 2, "disagree": 0}, "on_each_pair's_order": {"agree": 0, "disagree": 0, "too_close_to_tell": 1}}, "r²SCAN+rVV10 against rev-vdW-DF2": {"on_each_member's_sign": {"agree": 2, "disagree": 0}, "on_each_pair's_order": {"agree": 0, "disagree": 0, "too_close_to_tell": 1}, "mean_difference": -0.005, "mean_absolute_difference_as_percent_of_the_mean_size": 0.5, "mean_absolute_difference_in_changes_between_members_as_percent_of_their_mean_size": null}, "optB88-vdW against rev-vdW-DF2": {"on_each_member's_sign": {"agree": 2, "disagree": 0}, "on_each_pair's_order": {"agree": 0, "disagree": 0, "too_close_to_tell": 1}, "mean_difference": -0.005, "mean_absolute_difference_as_percent_of_the_mean_size": 0.5, "mean_absolute_difference_in_changes_between_members_as_percent_of_their_mean_size": null}, "BEEF-vdW against rev-vdW-DF2": {"on_each_member's_sign": {"agree": 2, "disagree": 0}, "on_each_pair's_order": {"agree": 0, "disagree": 0, "too_close_to_tell": 1}, "mean_difference": 0.005, "mean_absolute_difference_as_percent_of_the_mean_size": 1.5, "mean_absolute_difference_in_changes_between_members_as_percent_of_their_mean_size": null}}}]}